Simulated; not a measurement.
{"series": "Single impacts of Kr on fluorinated monoclinic HfO₂(-111), with 18.3 F per nm², along the normal, aimed at point 1 of an evenly scattered sequence", "what_changes": "the impact's energy", "about": "These values are gathered from the members' own records, and the series may have further members that aren't given here. A pair of members is compared in the methods that have both. The methods disagree on it if two put it in opposite orders, each by more than any stated margin, and it's otherwise too close to tell if one is within that margin. Signs are counted likewise. A percentage is null where the mean size is within the margin. Agreement between methods doesn't show that they're right.", "quantities": [{"quantity": "the share of its energy that the projectile takes away, in %", "methods_and_checks": ["Each value is from one trajectory of a neutral atom into a slab at rest, by Born–Oppenheimer dynamics in VASP in the functional that is named. It hasn't been checked against measurements. The periodic cells are small, which can change what leaves and the damage. Such cells were tested against much larger ones with Ar, on a learned potential. Where either cell lost an atom off its top, both lost as many in about 70%. The counts of broken bonds differed by 28% of their mean. Bonds are judged by distance."], "members": [{"member": "25 eV", "note": "In r²SCAN: The Kr is reflected, and keeps 3.39 eV (13.6% of its energy). Nothing else leaves within 317 fs. Once relaxed, atoms of the slab that have moved by over 1 Å: none. The furthest move is 0.66 Å. Bonds between its remaining atoms that are broken: 1 Hf–F. New ones: none. That is only a rearrangement, within 0.2 eV of the untouched slab's energy. Its own record lists a doubt.", "r²SCAN": 13.6}, {"member": "50 eV", "note": "In r²SCAN: The Kr is reflected, and keeps 3.49 eV (7.0% of its energy). Nothing else leaves within 550 fs. Once relaxed, atoms of the slab that have moved by over 1 Å: 1 F (it began 1.8 Å above the host's top). The furthest move is 1.08 Å. Bonds between its remaining atoms that are broken: 2 Hf–O and 1 Hf–F. New ones: 1 Hf–F (2.29 Å). Its own record lists a doubt.", "r²SCAN": 7.0}]}, {"quantity": "the projectile's greatest depth beneath the host's highest atom, in Å", "methods_and_checks": ["Each value is from one trajectory of a neutral atom into a slab at rest, by Born–Oppenheimer dynamics in VASP in the functional that is named. It hasn't been checked against measurements."], "members": [{"member": "25 eV", "note": "Its own record lists a doubt.", "r²SCAN": -0.52}, {"member": "50 eV", "note": "Its own record lists a doubt.", "r²SCAN": 0.33}]}, {"quantity": "the greatest kinetic energy of any of the slab's atoms, in eV", "methods_and_checks": ["Each value is from one trajectory of a neutral atom into a slab at rest, by Born–Oppenheimer dynamics in VASP in the functional that is named. It hasn't been checked against measurements."], "members": [{"member": "25 eV", "note": "Its own record lists a doubt.", "r²SCAN": 3.73}, {"member": "50 eV", "note": "Its own record lists a doubt.", "r²SCAN": 7.3}]}, {"quantity": "the potential energy at the step with the greatest force on the projectile, in eV", "methods_and_checks": ["Single points in VASP on structures from one r²SCAN trajectory for each member, counted from the slab at rest and the projectile far away. All the methods share those structures, and what an impact leaves is partly chance, so their agreement doesn't make a jump between members a trend. No such energy has been checked against a measurement."], "members": [{"member": "25 eV", "note": "Its own record lists a doubt.", "r²SCAN": 11.84, "r²SCAN+rVV10": 11.52, "PBEsol": 11.0, "RPBE": 12.86}, {"member": "50 eV", "note": "Its own record lists a doubt.", "r²SCAN": 20.73, "r²SCAN+rVV10": 20.41, "PBEsol": 19.52, "RPBE": 21.92}], "agreement": {"margin": 0.2, "all methods": {"on_each_member's_sign": {"agree": 2, "disagree": 0}, "on_each_pair's_order": {"agree": 1, "disagree": 0}}, "r²SCAN+rVV10 against r²SCAN": {"on_each_member's_sign": {"agree": 2, "disagree": 0}, "on_each_pair's_order": {"agree": 1, "disagree": 0}, "mean_difference": -0.32, "mean_absolute_difference_as_percent_of_the_mean_size": 2.0, "mean_absolute_difference_in_changes_between_members_as_percent_of_their_mean_size": 0.0}, "PBEsol against r²SCAN": {"on_each_member's_sign": {"agree": 2, "disagree": 0}, "on_each_pair's_order": {"agree": 1, "disagree": 0}, "mean_difference": -1.03, "mean_absolute_difference_as_percent_of_the_mean_size": 6.3, "mean_absolute_difference_in_changes_between_members_as_percent_of_their_mean_size": 4.2}, "RPBE against r²SCAN": {"on_each_member's_sign": {"agree": 2, "disagree": 0}, "on_each_pair's_order": {"agree": 1, "disagree": 0}, "mean_difference": 1.11, "mean_absolute_difference_as_percent_of_the_mean_size": 6.8, "mean_absolute_difference_in_changes_between_members_as_percent_of_their_mean_size": 1.9}}}, {"quantity": "the lasting energy of the relaxed slab and of all that left it, in eV", "methods_and_checks": ["Single points in VASP on structures from one r²SCAN trajectory for each member, counted from the slab at rest and the projectile far away. All the methods share those structures, and what an impact leaves is partly chance, so their agreement doesn't make a jump between members a trend. No such energy has been checked against a measurement. The periodic cells are small, which can change what leaves and the damage. Such cells were tested against much larger ones with Ar, on a learned potential. Where either cell lost an atom off its top, both lost as many in about 70%. The counts of broken bonds differed by 28% of their mean. Bonds are judged by distance."], "members": [{"member": "25 eV", "note": "Its own record lists a doubt.", "r²SCAN": 0.0, "r²SCAN+rVV10": 0.04, "PBEsol": 0.02, "RPBE": -0.21}, {"member": "50 eV", "note": "Its own record lists a doubt.", "r²SCAN": 0.34, "r²SCAN+rVV10": 0.41, "PBEsol": 0.39, "RPBE": -0.08}], "agreement": {"margin": 0.3, "all methods": {"on_each_member's_sign": {"agree": 0, "disagree": 0, "too_close_to_tell": 2}, "on_each_pair's_order": {"agree": 0, "disagree": 0, "too_close_to_tell": 1}}, "r²SCAN+rVV10 against r²SCAN": {"on_each_member's_sign": {"agree": 1, "disagree": 0, "too_close_to_tell": 1}, "on_each_pair's_order": {"agree": 1, "disagree": 0}, "mean_difference": 0.055, "mean_absolute_difference_as_percent_of_the_mean_size": null, "mean_absolute_difference_in_changes_between_members_as_percent_of_their_mean_size": 8.8}, "PBEsol against r²SCAN": {"on_each_member's_sign": {"agree": 1, "disagree": 0, "too_close_to_tell": 1}, "on_each_pair's_order": {"agree": 1, "disagree": 0}, "mean_difference": 0.035, "mean_absolute_difference_as_percent_of_the_mean_size": null, "mean_absolute_difference_in_changes_between_members_as_percent_of_their_mean_size": 8.8}, "RPBE against r²SCAN": {"on_each_member's_sign": {"agree": 0, "disagree": 0, "too_close_to_tell": 2}, "on_each_pair's_order": {"agree": 0, "disagree": 0, "too_close_to_tell": 1}, "mean_difference": -0.315, "mean_absolute_difference_as_percent_of_the_mean_size": null, "mean_absolute_difference_in_changes_between_members_as_percent_of_their_mean_size": 61.8}}}]}